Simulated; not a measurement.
{"formula": "Fr2ScF5", "space_group": "P4/mmm", "property": "effective masses", "method": {"name": "r²SCAN without spin–orbit coupling or phonons, as the bare bands' conductivity masses, averaged over each edge's carriers at 300 K", "program": "The DFT code and BoltzTraP2 26.3.1"}, "notes": ["A carrier's mass is the harmonic mean over directions.", "The distance to the next band is the least at one k-point, among the states within 0.1 eV of the edge.", "A density-of-states mass gives the effective density of states at 300 K, and can lie under the conductivity mass where a band isn't parabolic.", "Spin–orbit coupling on its heavy atoms can change the masses markedly.", "The remaining notes are on the crystal's structure and ground state.", "Nearly all the compounds of Fr from which the hull is built are copies of like elements' compounds, so a missing competing phase is likelier than usual.", "The gap of a halide in r²SCAN is typically 25 to 35% too narrow, by our tests."], "caution": "Some of these results are doubtful; see the notes after them.", "structure": {"cell": {"a": 6.839, "c": 4.153}, "sites": [["Fr", "2e", 0, 0.5, 0.5], ["Sc", "1a", 0, 0, 0], ["F", "1b", 0, 0, 0.5], ["F", "4j", 0.2065, 0.2065, 0]], "relaxed_in": "r²SCAN", "starting_structure": "a guess, made by putting other elements into another crystal's structure, with its cell estimated from like compounds, by learned potentials and a fit to DFT's volumes"}, "values": {"electron_mass_mₑ": 0.55, "electron_masses_by_direction_mₑ": {"in the ab plane": 0.5, "along c": 0.7}, "electron_density_of_states_mass_mₑ": 0.55, "effective_density_of_conduction_states_at_300_K_per_cm3": 1e+19, "conduction_bottom_at": "Γ", "distance_to_the_next_conduction_band_eV": 0.36, "hole_mass_mₑ": 6.7, "hole_masses_by_direction_mₑ": {"in the ab plane": 7.7, "along c": 5.4}, "hole_density_of_states_mass_mₑ": 5.1, "effective_density_of_valence_states_at_300_K_per_cm3": 2.9e+20, "valence_top_at": "M", "distance_to_the_next_valence_band_eV": 0.1}, "ground_state": {"method": "r²SCAN", "program": "dft", "energy_above_hull_meV_per_atom": 0, "magnetic_order": "none"}, "notes_on_the_results": {"notes": ["With spin–orbit coupling the valence top is at A, so the holes' masses may differ from these."], "on_the_method": {"known_error": "We have no test on bands as narrow as its holes', whose masses depend strongly on the functional, and whose real carriers often hop as small polarons, while in our tests the electrons' masses of 12 semiconductors were 8% off HSE06's."}}, "run_times": {"this_property": ["r²SCAN single point with band energies, 2 runs (8 atoms, 48 k-points): 7 s (bands at 36 k-points) and 8 s (bands at 50 k-points) on 4 vCPUs (AMD EPYC).", "r²SCAN single point with band energies, 3 runs (8 atoms, 48 k-points): from 5 s (bands at 195 k-points) to 18 s (bands at 320 k-points) on 16 vCPUs, summing to 37 s.", "BoltzTraP2, band interpolation and Boltzmann transport (8 atoms, 10 bands, 241 irreducible k-points): 5 s on 4 vCPUs (Intel Xeon).", "Together these used 11 vCPU-minutes."]}}